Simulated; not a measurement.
{"series": "Substitutional Rh at the 1/2⟨111⟩ edge dislocation in bcc elements", "what_changes": "the host", "about": "These values are gathered from the members' own records, and the series may have further members that aren't given here. A pair of members is compared in the methods that have both. The methods disagree on it if two put it in opposite orders, each by more than any stated margin, and it's otherwise too close to tell if one is within that margin. Signs are counted likewise. A percentage is null where the mean size is within the margin. Agreement between methods doesn't show that they're right.", "quantities": [{"quantity": "the binding energy at the best place found, in eV (positive for attraction)", "methods_and_checks": ["Plane-wave PAW DFT, on periodic arrays of dislocations 1 to 4 nm apart. PBEsol relaxed the structures, or RPBE those of Fe, Co and Ni, and the other methods are single points. This kind of calculation narrowly missed its check against measurements. r²SCAN gave 9 of 13 bindings within a factor of 1.5 (median error 18%), while H in Al, N in Fe, O in Ta and Ag in Al were 36 to 70% too weak. Differences between like cases had 13 of 16 signs right, but a median error of 53%, where 50% was allowed. That covers only the hosts Al, Fe, Ni, Cu, Ag, Ta and W."], "members": [{"member": "Nb", "PBEsol": 0.19, "r²SCAN": 0.18, "RPBE": 0.18}, {"member": "Mo", "PBEsol": 1.09, "r²SCAN": 1.16, "RPBE": 1.03}, {"member": "Ta", "PBEsol": 0.31, "r²SCAN": 0.34, "RPBE": 0.33}, {"member": "W", "PBEsol": 1.48, "r²SCAN": 1.63, "RPBE": 1.42}], "agreement": {"margin": 0.03, "all methods": {"on_each_member's_sign": {"agree": 4, "disagree": 0}, "on_each_pair's_order": {"agree": 6, "disagree": 0}}, "r²SCAN against PBEsol": {"on_each_member's_sign": {"agree": 4, "disagree": 0}, "on_each_pair's_order": {"agree": 6, "disagree": 0}, "mean_difference": 0.06, "mean_absolute_difference_as_percent_of_the_mean_size": 8.5, "mean_absolute_difference_in_changes_between_members_as_percent_of_their_mean_size": 11.2}, "RPBE against PBEsol": {"on_each_member's_sign": {"agree": 4, "disagree": 0}, "on_each_pair's_order": {"agree": 6, "disagree": 0}, "mean_difference": -0.0275, "mean_absolute_difference_as_percent_of_the_mean_size": 4.9, "mean_absolute_difference_in_changes_between_members_as_percent_of_their_mean_size": 6.2}}}]}